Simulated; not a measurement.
{"formula": "Ba2GeSe5", "space_group": "P2_1/c", "property": "orbital make-up of the electronic states", "method": {"name": "r²SCAN+rVV10, with Löwdin's projections of the states", "program": "our DFT code", "known_error": "In our tests on 61 crystals, our DFT code and VASP agreed within 0.05 eV on a centre and 1 point on a share nine times in ten, but another choice of orbitals often changes a share by 10 to 60% of itself, and typically moves a centre by 0.1 eV, or by 0.3 for an early metal's d and 0.7 for a metal's p."}, "notes": ["Our DFT code projects the states on free atoms' orbitals, made orthogonal by Löwdin's method, and our own script averages over energy, so counts and shares are approximate.", "A shell's centre is the mean energy of the middle 80% of its filled states, over all its element's atoms, and its marks are the means around their 10% and 90% points. Its count includes its share of the bonds, so a formally empty shell has one too.", "Energies are from the valence-band top, and states are counted down to −17 eV. A shell may have gaps between its marks, so its centre is a mean and needn't be a level. Weight in a distant band can pull a mark far out, and the centre too.", "The shares of the highest filled and the lowest empty state are means over any states that are degenerate with them. Those within 0.3 eV can differ, since a flatter band nearby can outweigh that state.", "The rest of the states lies in shells that aren't named, such as most elements' outer s, or in no orbital, as between the atoms. Most metals' empty p shells aren't projected on, so their neighbours' counts and shares take in part of that weight.", "The empty d shell of Ba is projected on for the shares, and not for the counts.", "The d shell of Ba is wide enough to take in part of the neighbours' states, so its weight in the filled states can be too high.", "These states are calculated without spin–orbit coupling, which would split Ba 5p and Se 4p.", "The remaining notes are on the crystal's structure and ground state.", "The gap in r²SCAN+rVV10 is typically 20 to 30% too narrow, by our tests."], "structure": {"cell": {"a": 9.339, "b": 8.816, "c": 12.459, "beta": 113.45}, "sites": [["Ba", "4e", 0.035, 0.1241, 0.3441], ["Ba", "4e", 0.4244, 0.1349, 0.1748], ["Ge", "4e", 0.339, 0.7044, 0.9839], ["Se", "4e", 0.0599, 0.2418, 0.5998], ["Se", "4e", 0.1539, 0.5867, 0.4517], ["Se", "4e", 0.2707, 0.6294, 0.7884], ["Se", "4e", 0.2854, 0.5165, 0.0966], ["Se", "4e", 0.4158, 0.1854, 0.9082]], "relaxed_in": "r²SCAN+rVV10", "starting_structure": "a guess, made by putting other elements into another crystal's structure, and relaxing or resizing it with learned potentials"}, "values": {"filled_shells": {"Ba 5p": {"electrons_per_atom": 6.0, "centre_eV": -12.3, "lower_mark_eV": -12.9, "upper_mark_eV": -11.5}, "Ge 4s": {"electrons_per_atom": 1.3, "centre_eV": -9.23, "lower_mark_eV": -14.0, "upper_mark_eV": -6.7}, "Ge 4p": {"electrons_per_atom": 2.3, "centre_eV": null, "lower_mark_eV": null, "upper_mark_eV": -2.3}, "Se 4p": {"electrons_per_atom": 4.8, "centre_eV": -1.92, "lower_mark_eV": -4.9, "upper_mark_eV": -0.4}}, "shares_within_0.3_eV_of_the_valence_band_top_percent": {"Se 4p": 90, "Ba 5d": 6, "Ge 4p": 1, "the rest": 3}, "shares_within_0.3_eV_of_the_conduction_band_bottom_percent": {"Se 4p": 57, "Ge 4s": 16, "Ba 5d": 13, "Ge 4p": 3, "the rest": 11}, "shares_of_the_highest_filled_state_percent": {"Se 4p": 92, "Ba 5d": 5, "the rest": 3}, "shares_of_the_lowest_empty_state_percent": {"Se 4p": 55, "Ge 4s": 17, "Ba 5d": 13, "Ge 4p": 3, "the rest": 12}}, "ground_state": {"method": "r²SCAN+rVV10", "program": "our DFT code", "energy_above_hull_meV_per_atom": 0, "magnetic_order": "none"}, "notes_on_the_results": {"notes": ["Part of Ge 4p lies far down, among the s bands, which pull its lower mark down to −12.7 eV, and can pull its centre too, which comes out at −5.41 eV, so neither is given as a value.", "The highest energy at which Ba 5p holds most of the states is −11.92 eV, with no empty range between that and the next filled states."]}, "run_times": {"this_property": ["Our DFT code, r²SCAN+rVV10 single point with density of states, 2 runs (32 atoms, 3×3×3 k-mesh, 245-point k-mesh for the density of states): 3.6 to 3.8 min each on 16 vCPUs (AMD EPYC).", "Of these, the runs added for the analysis of the shells (methods run: r²SCAN+rVV10) used 58 vCPU-minutes.", "Of these, the runs added for the analysis of the band edges (methods run: r²SCAN+rVV10) used 61 vCPU-minutes.", "A calculation may also rest on runs that weren't added for it."]}}